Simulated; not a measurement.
{"material": "Pnnm Zr₂Se(010) on I4/mcm KN₃(100)", "family": "metals on semiconductors and insulators", "design": {"substrate": "KN3", "film": "Zr2Se", "fit": 1}, "method": "One abrupt interface between two stoichiometric slabs in vacuum, at 0 K, with the film strained to the substrate. Indices are on the axes of each space group's standard setting. Each crystal was relaxed beforehand in r²SCAN+rVV10 in VASP. The learned potential PET-MAD ranked its faces and endings, and with D3 chose the arrangement, and but for magnetic metals and some other magnets set the film's thinning and inner displacements and each slab's far face, which DFT holds as they are. r²SCAN+rVV10 in our DFT code (PAW, 480 eV, dipole correction) relaxed up to 6 Å on each side of the interface, and the same atoms of each slab alone, for up to three pairs of endings. The values are those of the pair with the highest work of separation less the cost of its two cuts, which is the potential's less what the bare slabs gain in DFT. Band edges are those of the unstrained bulk crystals in HSE06, plus any spin–orbit shift from r²SCAN in VASP, lined up by the atoms' potentials in each slab's middle, and followed to the interface along any field there.", "check_against_measurements": {"summary": "The barriers were compared with published measurements on 249 pairs, whatever face was measured and with a pair's two barriers related by its measured gap, and were 0.45 eV off for electrons and 0.53 for holes (root mean square), with the largest misses on wide gaps. Their differences between two substrates under one metal beat predicting none, though for electrons only narrowly without the gaps of over 5 eV, but those between two metals on one substrate didn't: they were 0.44 eV off against 0.38, though 70% of those measured at 0.2 eV or more had the right sign. The works were compared with those of 62 pairs, mostly from liquid drops on ceramics or glass and then raised by 28% (the median by which the solid metals' calculated surface energies exceed their liquids' measured surface tensions), and were 0.76 J/m² too high on average, most of all on nitrides, SiC and diamond, and their differences were worse than predicting none (1.04 against 0.54 J/m²). The dipole is unchecked. Where two metals' barriers were calculated to differ by 0.65 eV or more, the measured difference was typically a third of that, so a ranking of metals is the calculation's, and may not hold in real contacts. The 25 electron barriers that were calculated at 0.6 eV or less, with 1.5 eV or more for holes, were 0.5 eV too low on average. About a fifth of the library was added after this comparison: most of its magnets, ordered alloys and semimetals, every crystal of over 24 atoms, and those with Pr, Nd or a noble gas. Eleven electron barriers with those metals, seven of them Cr's, were then 0.77 eV off, or 0.43 without Cr on BN, which was 2.2 eV too low. Three more were stopped unfinished.", "properties": {"electron barrier": {"bar": "missed, with an error in a change of substrate of 0.63 eV, against a bar of 0.40 and 1.31 for predicting no change", "least_change_taken_as_resolved": "0.65 eV"}, "hole barrier": {"bar": "missed, with an error in a change of substrate of 0.80 eV, against a bar of 0.40 and 1.71 for predicting no change", "least_change_taken_as_resolved": "0.8 eV"}}, "failed": {"a barrier's change between two metals on one substrate": "an error of 0.44 eV, against a bar of 0.40 and 0.38 for predicting no change", "work of separation": "an error in a change of 1.04 J/m², against a bar of 0.45 and 0.54 for predicting no change"}}, "known_limit": "Against measurements of liquid metals on crystals with a gap, this method's works of separation did worse than predicting no change. They are those of ideal, clean faces, and can be many times the measured ones, above all on diamond, SiC and nitrides.", "warnings": ["Only those faces of Zr₂Se that have small cells were tried, so it may have one of lower energy.", "Nothing tests how far the two crystals would react in time, or whether this interface could be grown. Other faces, endings or oxygen contents can give very different values."], "caution": "Some of these results are doubtful; see the notes after them.", "substrate": {"formula": "KN3", "space_group": "I4/mcm", "lattice_lengths_A": [6.058, 6.058, 6.907], "face": "(100)", "cells_in_the_ending": 1, "outer_planes_before_relaxing": "N₂, K₂N₂ at 0.8 Å, N₂ at 1.7 Å", "on_the_relaxed_bare_face": "each element's outermost atom lies at a depth of 0.0 Å for N and 0.8 Å for K", "hse06_gap_eV": 5.52, "r2scan_rvv10_gap_without_spin_orbit_coupling_eV": 4.62, "spin_orbit_coupling_included": false, "bare_ionisation_energy_eV": 6.25, "bare_electron_affinity_eV": 0.73}, "film": {"formula": "Zr2Se", "space_group": "Pnnm", "lattice_lengths_A": [12.661, 15.819, 3.618], "face": "(010)", "cells_in_the_ending": 1, "outer_planes_before_relaxing": "Se, Zr at 0.6 Å, Zr₂Se at 1.1 Å, Zr at 2.0 Å", "on_the_relaxed_bare_face": "each element's outermost atom lies at a depth of 0.0 Å for Se and 0.8 Å for Zr", "note": "The lattice lengths are the unstrained crystal's, and the bare levels the strained film's.", "bare_work_function_eV": 3.74}, "fit": "2 cells of Zr₂Se(010) on 2 of KN₃(100), with [001] along [001], in 83.7 Å² and 168 atoms; the film is strained by −4.3% and −4.5% in the plane and +4.2% along its normal", "values": {"electron_barrier_eV": 1.56, "hole_barrier_eV": 3.96, "work_of_separation_J_per_m2": 1.49, "shortest_distance_across_A": 1.99, "interface_dipole_eV": 1.45}, "standard_errors": {}, "definitions": {"electron_barrier_eV": "The substrate's conduction edge less the Fermi level.", "hole_barrier_eV": "The Fermi level less the substrate's valence edge.", "work_of_separation_J_per_m2": "The energy to part the interface into two relaxed slabs, with the film still strained.", "shortest_distance_across_A": "The shortest distance between an atom of the substrate and one of the film.", "interface_dipole_eV": "How far joining raises the film's levels against the substrate's, from where a common vacuum level puts them."}, "search": ["the learned potential PET-MAD, with D3's dispersion, relaxed 30 placings of 3 pairs of endings, and has a work of separation of 1.82 J/m² for this one", "KN₃ ends, before relaxing and in one cell of its face, in N₂, K₂N₂ at 0.8 Å, N₂ at 1.7 Å", "Zr₂Se ends, before relaxing and in one cell of its face, in Se, Zr at 0.6 Å, Zr₂Se at 1.1 Å, Zr at 2.0 Å"], "other_endings": ["in the same DFT with Zr₂Se ending in ZrSe, Zr₂ at 0.7 Å, ZrSe at 1.4 Å, Se at 2.3 Å, which ranks 0.14 J/m² behind: electron barrier 1.48 eV, hole barrier 4.04 eV, dipole +1.76 eV and work of separation 1.37 J/m², with a bare work function of 3.97 eV for Zr₂Se and Zr–N nearest across (its joined cell's furthest atom, of N, moved 1.89 Å; less sure, for a rearranged joined cell and the start of a reaction or of mixing)"], "bonding": "shortest distance across 1.99 Å (Zr–N, the film's atom first); contacts within 1.17 times their covalent radii and 0.7 Å of both atoms' shortest: Zr–N 10.8 per nm² at 1.99–2.57 Å, Se–K 7.2 per nm² at 3.03–3.73 Å", "structure": {"cell_A": [[0.0, 6.907, 0.0], [-12.117, 0.0, 0.0], [0.0, 0.0, 48.0]], "symbols": "N N K K N N N N N N K K N N N N N N K K N N N N N N K K N N N N N N K K N N N N N N K K N N N N N N K K N N N N N N K K N N N N N N K K N N N N N N K K N N N N N N K K N N N N N N K K N N N N Zr Se Zr Zr Se Zr Se Zr Zr Se Zr Zr Zr Zr Se Zr Zr Se Zr Se Zr Zr Se Zr Se Zr Zr Se Zr Zr Zr Zr Se Zr Zr Se Zr Se Zr Zr Se Zr Se Zr Zr Se Zr Zr Zr Zr Se Zr Zr Se Zr Se Zr Zr Se Zr Se Zr Zr Se Zr Zr Zr Zr Se Zr Zr Se", "substrate_atoms": 96, "positions_from_the_learned_potential_A": [[-5.07, 6.9, 7.1], [-0.99, 3.45, 7.1], [-3.02, 5.18, 7.89], [-3.03, 1.72, 7.89], [-5.99, 6.9, 7.81], [-6.12, 3.45, 7.81], [-0.87, 0.0, 8.54], [-5.19, 3.45, 8.53], [-2.2, 3.45, 10.04], [-3.86, 6.9, 10.04], [-6.06, 1.73, 10.8], [-6.06, 5.18, 10.8], [-3.04, 3.45, 10.86], [-3.02, 6.91, 10.86], [-3.88, 3.46, 11.68], [-2.17, 0.0, 11.68], [-5.22, 0.0, 13.04], [-0.84, 3.45, 13.04], [-3.03, 5.18, 13.88], [-3.03, 1.73, 13.88], [-6.06, 0.0, 13.88], [-6.06, 3.45, 13.88], [-0.84, 0.0, 14.71], [-5.22, 3.45, 14.71], [-2.19, 3.45, 16.07], [-3.86, 0.0, 16.07], [-6.06, 1.73, 16.91], [-6.06, 5.18, 16.91], [-3.03, 3.45, 16.91], [-3.03, 0.0, 16.91], [-3.86, 3.45, 17.74], [-2.19, 0.0, 17.74], [-5.27, 6.87, 19.24], [-0.87, 3.52, 19.17], [-3.08, 5.15, 19.78], [-3.05, 1.72, 19.88], [-6.06, 6.77, 20.1], [-6.08, 3.34, 20.15], [-0.76, 0.39, 20.69], [-5.27, 3.25, 21.01], [-2.5, 3.15, 22.49], [-3.29, 6.52, 22.23], [-11.49, 2.23, 23.04], [-6.33, 4.83, 23.07], [-3.26, 3.03, 23.34], [-3.74, 6.43, 23.29], [-4.07, 2.92, 24.24], [-4.27, 6.36, 24.37], [-11.13, 6.9, 7.1], [-7.05, 3.45, 7.1], [-9.08, 5.18, 7.89], [-9.09, 1.72, 7.89], [-12.05, 6.9, 7.81], [-0.06, 3.45, 7.81], [-6.93, 0.0, 8.54], [-11.25, 3.45, 8.53], [-8.26, 3.45, 10.04], [-9.92, 6.9, 10.04], [-12.12, 1.73, 10.8], [-0.0, 5.18, 10.8], [-9.1, 3.45, 10.86], [-9.08, 6.91, 10.86], [-9.94, 3.46, 11.68], [-8.23, 0.0, 11.68], [-11.28, 0.0, 13.04], [-6.89, 3.45, 13.04], [-9.09, 5.18, 13.88], [-9.09, 1.73, 13.88], [0.0, 0.0, 13.88], [0.0, 3.45, 13.88], [-6.89, 0.0, 14.71], [-11.28, 3.45, 14.71], [-8.25, 3.45, 16.07], [-9.92, 0.0, 16.07], [0.0, 1.73, 16.91], [0.0, 5.18, 16.91], [-9.09, 3.45, 16.91], [-9.09, 0.0, 16.91], [-9.92, 3.45, 17.74], [-8.25, 0.0, 17.74], [-11.2, 0.07, 19.08], [-6.89, 3.42, 19.3], [-9.1, 5.2, 19.82], [-9.08, 1.74, 19.9], [-12.04, 0.23, 19.88], [-0.02, 3.6, 19.98], [-6.86, 6.68, 20.96], [-11.29, 3.69, 20.79], [-8.47, 3.02, 22.67], [-9.96, 6.82, 22.27], [-6.2, 1.36, 23.08], [-0.39, 5.56, 22.64], [-8.36, 3.0, 23.83], [-9.18, 6.67, 23.12], [-10.5, 2.84, 25.51], [-8.37, 6.54, 23.97], [-5.91, 2.86, 40.72], [-10.5, 2.86, 40.9], [-8.54, 1.13, 40.19], [-2.44, 2.86, 39.79], [-4.43, 1.13, 39.3], [-11.99, 1.13, 39.38], [-7.34, 2.86, 38.5], [-9.98, 2.86, 37.92], [-2.54, 1.13, 37.26], [-0.54, 2.86, 37.36], [-5.04, 2.86, 37.2], [-7.85, 1.14, 36.42], [-11.34, 1.12, 35.58], [-2.02, 2.87, 34.76], [-6.52, 2.86, 34.74], [-4.49, 1.12, 34.69], [-9.18, 2.88, 34.15], [-11.8, 2.86, 33.5], [-7.1, 1.15, 32.68], [-2.53, 1.15, 32.62], [-4.48, 2.87, 31.95], [-10.54, 1.14, 31.83], [-8.59, 2.88, 31.16], [-1.03, 2.87, 31.1], [-5.76, 1.15, 30.31], [-3.13, 1.15, 29.67], [-10.56, 2.87, 29.2], [-0.44, 1.12, 29.09], [-8.07, 1.16, 28.94], [-5.34, 2.88, 28.24], [-1.74, 2.85, 27.46], [-11.11, 1.25, 26.63], [-6.5, 1.13, 26.46], [-8.51, 2.89, 26.02], [-3.89, 1.17, 25.95], [-1.34, 1.1, 25.35], [-5.91, 6.31, 40.72], [-10.5, 6.31, 40.9], [-8.54, 4.59, 40.19], [-2.44, 6.31, 39.79], [-4.43, 4.59, 39.3], [-11.99, 4.58, 39.38], [-7.34, 6.32, 38.5], [-9.98, 6.31, 37.92], [-2.54, 4.59, 37.26], [-0.54, 6.31, 37.36], [-5.04, 6.31, 37.2], [-7.85, 4.59, 36.42], [-11.34, 4.58, 35.58], [-2.02, 6.32, 34.76], [-6.52, 6.32, 34.74], [-4.49, 4.58, 34.69], [-9.18, 6.33, 34.15], [-11.8, 6.32, 33.5], [-7.1, 4.6, 32.68], [-2.53, 4.6, 32.62], [-4.48, 6.32, 31.95], [-10.54, 4.6, 31.83], [-8.59, 6.33, 31.16], [-1.03, 6.32, 31.1], [-5.76, 4.6, 30.32], [-3.12, 4.59, 29.67], [-10.5, 6.32, 29.07], [-0.44, 4.61, 29.07], [-8.07, 4.57, 28.94], [-5.33, 6.33, 28.26], [-1.78, 6.33, 27.47], [-11.1, 4.46, 26.59], [-6.51, 4.64, 26.46], [-8.6, 6.32, 26.3], [-3.91, 4.61, 25.96], [-1.35, 4.6, 25.41]], "relaxed_positions_A": [[-5.07, 6.9, 7.1], [-0.99, 3.45, 7.1], [-3.02, 5.18, 7.89], [-3.03, 1.72, 7.89], [-5.99, 6.9, 7.81], [-6.12, 3.45, 7.81], [-0.87, 0.0, 8.54], [-5.19, 3.45, 8.53], [-2.2, 3.45, 10.04], [-3.86, 6.9, 10.04], [-6.06, 1.73, 10.8], [-6.06, 5.18, 10.8], [-3.04, 3.45, 10.86], [-3.02, 6.91, 10.86], [-3.88, 3.46, 11.68], [-2.17, 0.0, 11.68], [-5.22, 0.0, 13.04], [-0.84, 3.45, 13.04], [-3.03, 5.18, 13.88], [-3.03, 1.73, 13.88], [-6.06, 0.0, 13.88], [-6.06, 3.45, 13.88], [-0.84, 0.0, 14.71], [-5.22, 3.45, 14.71], [-2.19, 3.45, 16.07], [-3.86, 0.0, 16.07], [-6.06, 1.73, 16.91], [-6.06, 5.18, 16.91], [-3.03, 3.45, 16.91], [-3.03, 0.0, 16.91], [-3.86, 3.45, 17.74], [-2.19, 0.0, 17.74], [-5.23, 6.86, 19.14], [-0.89, 3.47, 19.09], [-3.03, 5.12, 19.89], [-3.05, 1.7, 19.97], [-6.03, 6.78, 19.99], [-6.1, 3.36, 20.02], [-0.82, 0.21, 20.52], [-5.3, 3.29, 20.88], [-2.51, 3.28, 22.35], [-3.5, 6.69, 22.09], [-11.29, 2.46, 23.18], [-6.31, 4.81, 23.07], [-3.27, 3.1, 23.21], [-3.85, 6.51, 23.19], [-4.06, 2.93, 24.1], [-4.24, 6.34, 24.3], [-11.13, 6.9, 7.1], [-7.05, 3.45, 7.1], [-9.08, 5.18, 7.89], [-9.09, 1.72, 7.89], [-12.05, 6.9, 7.81], [-0.06, 3.45, 7.81], [-6.93, 0.0, 8.54], [-11.25, 3.45, 8.53], [-8.26, 3.45, 10.04], [-9.92, 6.9, 10.04], [-12.12, 1.73, 10.8], [-0.0, 5.18, 10.8], [-9.1, 3.45, 10.86], [-9.08, 6.91, 10.86], [-9.94, 3.46, 11.68], [-8.23, 0.0, 11.68], [-11.28, 0.0, 13.04], [-6.89, 3.45, 13.04], [-9.09, 5.18, 13.88], [-9.09, 1.73, 13.88], [0.0, 0.0, 13.88], [0.0, 3.45, 13.88], [-6.89, 0.0, 14.71], [-11.28, 3.45, 14.71], [-8.25, 3.45, 16.07], [-9.92, 0.0, 16.07], [0.0, 1.73, 16.91], [0.0, 5.18, 16.91], [-9.09, 3.45, 16.91], [-9.09, 0.0, 16.91], [-9.92, 3.45, 17.74], [-8.25, 0.0, 17.74], [-11.15, 0.04, 19.0], [-6.91, 3.43, 19.17], [-9.11, 5.17, 19.96], [-9.08, 1.75, 20.03], [-12.05, 0.12, 19.76], [-0.07, 3.59, 19.93], [-6.84, 6.69, 20.85], [-11.37, 3.73, 20.76], [-8.41, 3.04, 22.61], [-9.98, 6.9, 22.12], [-6.22, 1.37, 23.07], [-0.42, 5.88, 22.82], [-8.27, 3.04, 23.79], [-9.18, 6.71, 22.96], [-10.47, 2.84, 25.64], [-8.39, 6.52, 23.81], [-5.91, 2.86, 40.72], [-10.49, 2.85, 40.89], [-8.53, 1.13, 40.18], [-2.44, 2.85, 39.78], [-4.43, 1.13, 39.29], [-11.98, 1.12, 39.37], [-7.34, 2.86, 38.49], [-9.97, 2.85, 37.91], [-2.54, 1.13, 37.25], [-0.53, 2.85, 37.35], [-5.04, 2.85, 37.19], [-7.84, 1.13, 36.41], [-11.34, 1.12, 35.57], [-2.01, 2.86, 34.75], [-6.51, 2.86, 34.73], [-4.48, 1.12, 34.68], [-9.17, 2.87, 34.14], [-11.79, 2.86, 33.49], [-7.09, 1.14, 32.67], [-2.52, 1.14, 32.61], [-4.47, 2.86, 31.94], [-10.53, 1.14, 31.82], [-8.58, 2.87, 31.15], [-1.03, 2.86, 31.09], [-5.76, 1.15, 30.27], [-3.12, 1.14, 29.65], [-10.55, 2.86, 29.17], [-0.43, 1.12, 29.1], [-8.08, 1.16, 28.89], [-5.33, 2.87, 28.18], [-1.75, 2.84, 27.45], [-11.1, 1.17, 26.6], [-6.49, 1.13, 26.4], [-8.5, 2.91, 25.93], [-3.87, 1.16, 25.95], [-1.32, 1.11, 25.3], [-5.91, 6.31, 40.72], [-10.49, 6.31, 40.89], [-8.53, 4.58, 40.18], [-2.44, 6.31, 39.78], [-4.43, 4.58, 39.29], [-11.98, 4.58, 39.37], [-7.34, 6.31, 38.49], [-9.97, 6.3, 37.91], [-2.54, 4.58, 37.25], [-0.53, 6.31, 37.35], [-5.04, 6.31, 37.19], [-7.84, 4.59, 36.41], [-11.34, 4.57, 35.57], [-2.01, 6.32, 34.75], [-6.51, 6.31, 34.73], [-4.48, 4.57, 34.68], [-9.17, 6.32, 34.14], [-11.79, 6.31, 33.49], [-7.09, 4.6, 32.67], [-2.52, 4.6, 32.61], [-4.47, 6.32, 31.94], [-10.53, 4.59, 31.82], [-8.58, 6.33, 31.15], [-1.03, 6.32, 31.09], [-5.76, 4.59, 30.26], [-3.12, 4.59, 29.64], [-10.5, 6.31, 29.08], [-0.44, 4.6, 29.09], [-8.08, 4.57, 28.88], [-5.32, 6.33, 28.21], [-1.77, 6.32, 27.44], [-11.09, 4.54, 26.59], [-6.48, 4.64, 26.41], [-8.61, 6.31, 26.11], [-3.87, 4.61, 25.96], [-1.33, 4.55, 25.39]], "largest_force_eV_per_A": 0.074}, "notes_on_the_results": {"warnings": ["The joined cell has rearranged, moving an atom of N in KN₃ by 2.2 Å, and another search could end elsewhere.", "The crystals have begun to react or mix, and the values include that. These atoms have lost at least half of their shortest bonds to their own crystal, and are bonded to the other: 2 N of KN₃ (from N to Zr)."]}, "run_times": ["structure search with the learned potential PET-MAD and D3 (168 atoms): 472 s on 16 vCPUs (Intel Xeon).", "r²SCAN+rVV10 potentials and edges of a bulk crystal in our DFT code (8 atoms): 4 s on 16 vCPUs (AMD EPYC).", "HSE06 band edges of a bulk crystal in our DFT code (8 atoms): 11 s on 16 vCPUs (AMD EPYC).", "r²SCAN+rVV10 relaxation of a slab in our DFT code, 5 runs (72 to 168 atoms): 72 to 1,201 s each on 16 vCPUs (Intel Xeon).", "r²SCAN+rVV10 single point of a slab in our DFT code, 2 runs (168 atoms): 348 to 575 s each on 60 vCPUs (Intel Xeon).", "r²SCAN+rVV10 single point of a slab in our DFT code, 3 runs (72 to 96 atoms): 163 to 219 s each on 16 vCPUs (Intel Xeon)."]}